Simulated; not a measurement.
{"formula": "RaSr2S3", "space_group": "P-3m1", "property": "Bader charges", "method": {"name": "r²SCAN+rVV10, with Bader's analysis of the density", "program": "our DFT code", "known_error": "In our tests on over 100 crystals, our DFT code's and VASP's mean charges of an element differed by 0.01 e in the median, and by about 0.3 e at most, in perchlorates, where our DFT code's match a calculation with all the electrons."}, "notes": ["A Bader charge is not an oxidation state: in a salt it's usually smaller, and in an alloy it also counts how the atoms share the space.", "Our own script averages the atoms' charges, and gives any maximum of the density on a bond between two like atoms of a non-metal or metalloid to those atoms.", "The values leave out spin–orbit coupling.", "The remaining notes are on the crystal's structure and ground state.", "Nearly all the compounds of Ra from which the hull is built are copies of like elements' compounds, so a missing competing phase is likelier than usual.", "The gap in r²SCAN+rVV10 is typically 20 to 30% too narrow, by our tests."], "structure": {"cell": {"a": 4.375, "c": 10.809}, "sites": [["Ra", "1a", 0, 0, 0], ["Sr", "2d", "1/3", "2/3", 0.343], ["S", "1b", 0, 0, 0.5], ["S", "2d", "1/3", "2/3", 0.8136]], "relaxed_in": "r²SCAN+rVV10", "starting_structure": "a guess, made by putting other elements into another crystal's structure, with its cell estimated from like compounds, by learned potentials and a fit to DFT's volumes"}, "values": {"mean_charges_e": {"Ra": 1.47, "Sr": 1.53, "S": -1.51}, "mean_basin_volumes_Å3": {"Ra": 30.9, "Sr": 19.3, "S": 36.6}}, "ground_state": {"method": "r²SCAN+rVV10", "program": "our DFT code", "energy_above_hull_meV_per_atom": 25, "magnetic_order": "none"}, "run_times": {"this_property": ["Our DFT code, r²SCAN+rVV10 single point with Bader charges (6 atoms, 243 k-points): 21 s on 4 vCPUs (Intel Xeon)."]}}